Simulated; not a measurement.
{"material": "amorphous Al₆₆Si₂₅Sc₉ oxide", "family": "silicate, aluminate and oxynitride glasses", "design": {"Al": 66, "Mg": 0, "Sr": 0, "La": 0, "Y": 0, "Sc": 9, "Ta": 0, "Ti": 0, "nitrogen": 0}, "nominal_atomic_percent": {"Al": 25.14, "Si": 9.52, "Sc": 3.43, "O": 61.91}, "method": "One small cell of this glass, which a learned potential quenched from the melt. r²SCAN in the DFT code relaxed the atoms without spin, in a cell whose volume the potential had set, and HSE06 was run on the result. A gap lies between a cell's highest filled and lowest empty levels at Γ, so tail and defect states count. The formation energy is from the elements' crystals and O₂ and N₂ molecules, with no correction. The quench is many orders of magnitude faster than any real melt's, and the glass has no hydrogen or pores, so a deposited film may be denser or lighter. This composition may crystallise or unmix when it is really melted.", "check_against_measurements": "None of these values has been checked against measurements.", "atoms_in_the_cell": {"Al": 19, "O": 49, "Sc": 3, "Si": 8}, "shows_crystalline_order": false, "formation_energy_ev_per_atom": -3.119, "r2scan_gap_ev": 4.722, "hse06_gap_ev": 5.927, "relaxation": {"converged": true, "steps": 6, "energy_change_ev": -0.057, "largest_force_left_ev_per_angstrom": 0.049}, "structure_from_the_learned_potential": {"cubic_cell_side_angstrom": 9.942, "positions_angstrom": {"Al": [[3.008, 0.299, 3.964], [7.674, 7.712, 3.106], [4.708, 0.274, 6.408], [1.866, 0.276, 9.635], [9.583, 8.049, 0.321], [5.697, 3.327, 2.147], [4.857, 2.244, 8.962], [8.079, 5.529, 1.02], [6.513, 6.776, 8.477], [3.163, 7.648, 5.622], [8.409, 3.361, 2.662], [3.297, 4.74, 4.192], [9.192, 7.346, 7.134], [7.492, 0.731, 2.749], [1.63, 6.534, 9.02], [0.528, 0.576, 2.292], [1.285, 5.225, 6.513], [1.065, 5.19, 1.611], [7.127, 1.53, 7.535]], "O": [[9.514, 5.691, 6.314], [0.964, 6.726, 0.784], [3.617, 6.607, 4.148], [2.097, 1.276, 2.806], [4.793, 2.653, 0.769], [3.848, 1.231, 5.17], [2.149, 9.052, 5.099], [6.639, 9.788, 1.511], [2.13, 4.152, 5.458], [1.334, 2.652, 7.572], [8.809, 1.711, 7.601], [4.572, 4.137, 5.725], [4.318, 3.759, 3.097], [4.031, 9.091, 3.249], [4.667, 8.482, 6.055], [1.071, 0.143, 8.1], [0.633, 9.538, 0.824], [9.414, 4.439, 1.51], [6.382, 0.941, 9.07], [4.216, 7.211, 1.485], [5.668, 8.227, 9.438], [3.399, 9.518, 0.177], [6.078, 3.016, 7.672], [2.087, 6.739, 6.551], [9.056, 1.631, 2.34], [8.115, 6.714, 4.49], [4.071, 1.12, 7.768], [1.951, 2.03, 0.026], [8.904, 4.126, 4.155], [5.985, 7.372, 3.466], [5.428, 5.673, 7.715], [0.171, 7.454, 8.587], [6.816, 2.301, 3.026], [7.599, 9.33, 3.864], [3.573, 3.453, 8.413], [2.126, 4.332, 0.468], [7.431, 7.523, 7.176], [0.234, 9.354, 3.529], [8.197, 8.941, 9.515], [1.373, 4.914, 8.268], [6.991, 4.478, 1.903], [7.141, 4.67, 5.957], [6.475, 0.416, 6.339], [8.474, 7.2, 1.651], [9.467, 8.589, 5.97], [1.994, 4.624, 2.937], [7.664, 5.906, 9.38], [3.242, 7.142, 9.014], [0.564, 1.045, 5.67]], "Sc": [[2.887, 2.959, 1.811], [3.227, 2.737, 6.449], [6.766, 8.441, 5.522]], "Si": [[4.04, 8.06, 0.087], [0.523, 9.446, 5.094], [4.464, 7.576, 3.036], [2.027, 3.463, 8.974], [0.382, 1.33, 7.287], [8.388, 5.256, 5.141], [6.77, 9.505, 9.894], [5.777, 4.432, 6.777]]}}, "structure_relaxed_by_dft": {"cubic_cell_side_angstrom": 9.942, "positions_angstrom": {"Al": [[3.026, 0.299, 3.943], [7.658, 7.694, 3.098], [4.701, 0.266, 6.413], [1.87, 0.292, 9.634], [9.585, 8.045, 0.314], [5.703, 3.327, 2.173], [4.849, 2.248, 8.97], [8.086, 5.521, 1.027], [6.526, 6.762, 8.491], [3.155, 7.647, 5.615], [8.407, 3.364, 2.68], [3.289, 4.745, 4.188], [9.204, 7.347, 7.126], [7.474, 0.73, 2.765], [1.638, 6.535, 9.011], [0.527, 0.575, 2.293], [1.28, 5.211, 6.507], [1.077, 5.197, 1.594], [7.134, 1.532, 7.555]], "O": [[9.509, 5.689, 6.316], [0.978, 6.732, 0.77], [3.596, 6.614, 4.136], [2.105, 1.277, 2.787], [4.798, 2.665, 0.781], [3.846, 1.218, 5.173], [2.155, 9.057, 5.081], [6.633, 9.791, 1.512], [2.129, 4.152, 5.446], [1.336, 2.664, 7.562], [8.817, 1.695, 7.611], [4.569, 4.121, 5.757], [4.31, 3.757, 3.105], [4.051, 9.087, 3.234], [4.67, 8.475, 6.052], [1.102, 0.151, 8.087], [0.633, 9.545, 0.818], [9.427, 4.44, 1.516], [6.377, 0.935, 9.08], [4.167, 7.199, 1.463], [5.667, 8.214, 9.449], [3.402, 9.523, 0.179], [6.089, 3.022, 7.696], [2.058, 6.743, 6.535], [9.045, 1.626, 2.346], [8.099, 6.727, 4.507], [4.077, 1.139, 7.76], [1.955, 2.043, 0.018], [8.91, 4.137, 4.167], [5.976, 7.301, 3.391], [5.424, 5.678, 7.731], [0.182, 7.457, 8.578], [6.813, 2.301, 3.068], [7.563, 9.311, 3.869], [3.574, 3.461, 8.398], [2.15, 4.338, 0.461], [7.442, 7.52, 7.19], [0.217, 9.355, 3.53], [8.194, 8.935, 9.51], [1.369, 4.918, 8.268], [7.007, 4.471, 1.925], [7.118, 4.692, 5.957], [6.473, 0.412, 6.36], [8.474, 7.198, 1.649], [9.478, 8.606, 5.984], [2.003, 4.619, 2.919], [7.667, 5.882, 9.384], [3.239, 7.164, 8.981], [0.568, 1.046, 5.666]], "Sc": [[2.892, 2.989, 1.803], [3.22, 2.723, 6.45], [6.789, 8.467, 5.561]], "Si": [[4.029, 8.058, 0.076], [0.534, 9.449, 5.091], [4.455, 7.565, 3.012], [2.03, 3.468, 8.972], [0.394, 1.336, 7.279], [8.38, 5.264, 5.148], [6.772, 9.503, 9.898], [5.771, 4.432, 6.799]]}}, "run_times": ["a learned potential's quench at 7 K/ps in LAMMPS, 4 melts to a run, 4 runs (399 atoms): 3,698 to 4,559 s each on 4 vCPUs (AMD EPYC).", "a learned potential's quench of 6 small cells in LAMMPS (79 atoms): 284 s on 4 vCPUs (AMD EPYC).", "r²SCAN relaxation, 6 runs (79 to 81 atoms): 20 to 31 s each on 16 vCPUs (AMD EPYC).", "r²SCAN single point, 6 runs (79 to 81 atoms): 6 to 9 s each on 16 vCPUs (AMD EPYC, Intel Xeon).", "HSE06 single point, 6 runs (79 to 81 atoms): 11 to 20 s each on 16 vCPUs (AMD EPYC)."]}